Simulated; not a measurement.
{"subject": "Diffusion of Mo along the coincidence interface of Ir(111) with O-terminated α-quartz SiO2(0001)", "series": ["Solutes and the host's own atoms diffusing along the coincidence interface of Ir(111) with O-terminated α-quartz SiO2(0001), in which the moving element changes", "Diffusion of Mo along interfaces of Ir (fcc), in which the liner or cap changes"], "method": "Plane-wave PAW r²SCAN, at a cutoff of 570 eV, with no spin–orbit coupling, zero-point energy, tunnelling or entropy. The periodic cell has 146 sites and one defect, 9.8 Å from its images. Its size is fixed, as are the atoms at its second interface, 12.7 Å away through the Ir and 11.2 Å on the other side. The perfect crystal's cell has 108 sites, and meshes that are about as dense. A learned potential proposed the defect's forms and the hops between them, some of several atoms at once, from 4.5 Å into the Ir, where heights are negative, to 1.0 Å beyond the interface. The guest wasn't tried on the sites of the SiO2 or inside that, where it may lie lower. An optimiser of ours then relaxed on r²SCAN's forces the forms that might be lowest, and the forms and saddles of the lowest routes, aiming at 0.03 eV/Å, on 6 k-points and with a Gaussian smearing of 0.25 eV. Those runs had no spin. It passed by those of the host's hops that the potential, corrected by the case's DFT results, put about 0.3 eV or more under their route's top. For some lesser hop it found only a path that stays under the route's top, and no saddle. Hops in which atoms pass from site to site in a ring round the cell were left out. Each relaxed hop was traced from end to end, in steps that move no atom by more than about 1 Å, so a short one may have no points but its ends and its top. No frequencies were calculated. Each energy is a single point on 31 k-points, with a search for lower electronic states, extrapolated from a smearing of 0.15 eV. There the program solves a few k-points and interpolates to the rest, and the search's trials take a coarser mesh. The other methods are such single points on r²SCAN's deciding structures, on 31 k-points, scaled to their own volume of Ir: PBEsol (510 eV, lengths × 0.9959) and RPBE (510 eV, lengths × 1.011). Lengths, charges and moments are r²SCAN's. A route is a chain of hops that carries Mo on without end, at least partly along the named direction, and its migration barrier is its highest point over that defect's lowest form. A guest and its vacancy or extra atom travel together, within about half the cell's width, so routes on which they part are left out. Each activation energy counts from the lowest state in its own cell, so where the interface binds the mover it can have a higher one than the crystal and still carry more. An activation energy adds the cost of forming that defect from the lowest state of Mo in the same cell, with the host's atoms taken from or given to the perfect crystal.", "known_errors": "In random cases without a gap, a second search, twice as hard and on another potential, changed the easiest direction's value by 0.03 eV on average (2% of the mean value), and by over 0.1 eV in 4 of 32, and the other direction's by 0.02 eV on average (1% of the mean value), and by over 0.1 eV in 3 of 32. In tests, mostly of metals' grain boundaries, a new search in a cell of about twice the area changed the easiest direction's value by 0.15 eV on average (8% of the mean value), and by over 0.1 eV in 7 of 12, and the other direction's by 0.13 eV on average (6% of the mean value), and by over 0.1 eV in 3 of 11. One ordered boundary or interface at 0 K isn't a real one, which is more disordered and has many routes.", "lab_check": "This sort missed its lab check, of activation energies along wires' interfaces. Differences between liners or caps were off by 0.39 eV, or 128% of their measured size. Real liners and caps are often amorphous, and ours are crystals.", "clean_interface": {"method": "r²SCAN", "surface_cells_of_wire_and_partner": [13, 4], "angle_between_their_shortest_lattice_vectors_deg": 13.9, "wire_strain_percent": 0, "partner_principal_strains_percent": [-0.4, -0.4], "wire_thickness_A": 12.7, "partner_thickness_A": 11.1, "wire_atoms_in_a_full_layer": 13, "wire_atoms_added_at_the_interface": 0, "wires_outer_layers": [{"atoms": 13, "spacing_from_the_partners_first_layer_A": 1.86}], "pairs_across_the_interface": {"Ir-O": {"shortest_A": 1.94, "within_2.48_A": {"pairs_per_nm2": 14.4, "mean_A": 2.1}}, "Ir-Si": {"shortest_A": 3.01, "within_3.02_A": {"pairs_per_nm2": 1.2, "mean_A": 3.01}}}, "work_of_parting_one_layer_within_the_wire_J_m2": 5.17, "partner": "Every layer of it has distorted, by 0.25 to 0.74 Å.", "found_by": "learned potentials' searches over translations and the number of the wire's atoms, with the lowest forms relaxed in r²SCAN. The orientation and termination were chosen, and the interface was kept sharp."}, "doubts": ["Some of these results are doubtful; see the notes after them."], "in_the_perfect_crystal": [{"defect": "Mo on a site", "searched": {"PET-MAD": {"starts": 5, "forms": 1}, "r²SCAN": {"forms": 1}}, "forms": [{"form": "A", "Mo": {"neighbours_A": {"Ir": [2.7, 2.7, 2.7, 2.7, 2.7, 2.7, 2.7, 2.7, 2.7, 2.7, 2.7, 2.71]}, "next_atom_beyond_those_A": 3.84, "Voronoi_volume_A3": 14.0, "from_the_nearest_Ir_site_A": 0.0, "Bader_charge_e": 1.23}, "over_the_lowest_form_eV": {"r²SCAN": 0.0}}], "lowest_form_over_the_lowest_state_of_Mo_here_eV": {"r²SCAN": 0.0, "PBEsol": 0.0, "RPBE": 0.0}}, {"defect": "Mo in place of Ir, with one Ir vacancy", "searched": {"PET-MAD": {"starts": 20, "forms": 6, "paths": 12}, "r²SCAN": {"forms": 4, "paths": 2}}, "forms": [{"form": "A", "Mo": {"neighbours_A": {"Ir": [2.68, 2.68, 2.68, 2.68, 2.71, 2.71, 2.71, 2.72, 2.72, 2.72, 2.72, 2.76]}, "next_atom_beyond_those_A": 3.82, "Voronoi_volume_A3": 14.0, "from_the_nearest_Ir_site_A": 0.04, "Bader_charge_e": 1.24}, "emptiest_Ir_site_before_it_was_emptied": {"neighbours_A": {"Ir": [2.72, 2.72, 2.72, 2.72, 2.72, 2.72, 2.72, 2.72, 2.72, 2.72, 2.72, 2.72]}, "next_atom_beyond_those_A": 3.84, "Voronoi_volume_A3": 14.2}, "nearest_atom_to_that_site_now_A": 2.68, "Mo_to_that_A": 5.39, "over_the_lowest_form_eV": {"r²SCAN": 0.0}}, {"form": "B", "Mo": {"neighbours_A": {"Ir": [2.7, 2.7, 2.7, 2.7, 2.7, 2.7, 2.7, 2.71, 2.71, 2.71, 2.71, 2.71]}, "next_atom_beyond_those_A": 3.84, "Voronoi_volume_A3": 14.0, "from_the_nearest_Ir_site_A": 0.0, "Bader_charge_e": 1.23}, "emptiest_Ir_site_before_it_was_emptied": {"neighbours_A": {"Ir": [2.72, 2.72, 2.72, 2.72, 2.72, 2.72, 2.72, 2.72, 2.72, 2.72, 2.72, 2.72]}, "next_atom_beyond_those_A": 3.84, "Voronoi_volume_A3": 14.2}, "nearest_atom_to_that_site_now_A": 2.66, "Mo_to_that_A": 7.19, "over_the_lowest_form_eV": {"r²SCAN": 0.05}}, {"form": "C", "Mo": {"neighbours_A": {"Ir": [2.66, 2.66, 2.66, 2.66, 2.69, 2.69, 2.71, 2.73, 2.73, 2.73, 2.73]}, "next_atom_beyond_those_A": 3.77, "Voronoi_volume_A3": 15.0, "from_the_nearest_Ir_site_A": 0.05, "Bader_charge_e": 1.23}, "emptiest_Ir_site_before_it_was_emptied": {"neighbours_A": {"Ir": [2.72, 2.72, 2.72, 2.72, 2.72, 2.72, 2.72, 2.72, 2.72, 2.72, 2.72, 2.72]}, "next_atom_beyond_those_A": 3.84, "Voronoi_volume_A3": 14.2}, "nearest_atom_to_that_site_now_A": 2.67, "Mo_to_that_A": 2.67, "over_the_lowest_form_eV": {"r²SCAN": 0.25}}], "lowest_form_over_the_lowest_state_of_Mo_here_eV": {"r²SCAN": 1.59, "PBEsol": 1.84, "RPBE": 1.51}, "main_hops": [{"hop": 1, "between_forms": ["C", "C"], "atoms_that_move_A": [["Mo", 2.61]], "Mo_at_the_top": {"neighbours_A": {"Ir": [2.46, 2.46, 2.46, 2.46, 2.94, 2.95, 2.95, 2.95]}, "next_atom_beyond_those_A": 3.58, "Voronoi_volume_A3": 17.7, "Bader_charge_e": 1.22, "moment_muB": 0.59}, "top_over_its_two_ends_eV": {"r²SCAN": [2.79, 2.79]}, "top_over_the_lowest_form_eV": {"r²SCAN": 3.04}}], "lowest_route_in_any_direction": {"hops_in_a_repeat": 5, "repeat_A": 2.72, "highest_hop": 1, "migration_barrier_eV": {"r²SCAN": 3.04, "PBEsol": 3.13, "RPBE": 2.87}}}, {"defect": "Mo as an interstitial, or on a site beside an interstitial Ir atom", "not_calculated": "The learned potential put this defect's forms, and any routes that it found, over 1 eV above another's."}], "at_the_interface": [{"defect": "Mo on a site", "searched": {"PET-MAD": {"starts": 42, "forms": 26}, "r²SCAN": {"forms": 2}}, "forms": [{"form": "A", "Mo": {"height_A": -0.6, "neighbours_A": {"O": [2.04, 2.06]}, "next_atom_beyond_those_A": 2.64, "Voronoi_volume_A3": 13.2, "from_the_nearest_Ir_site_A": 0.1, "Bader_charge_e": 1.54}, "over_the_lowest_form_eV": {"r²SCAN": 0.0}}], "lowest_form_over_the_lowest_state_of_Mo_here_eV": {"r²SCAN": 0.0, "PBEsol": 0.0, "RPBE": 0.01}}, {"defect": "Mo in place of Ir, with one Ir vacancy", "searched": {"PET-MAD": {"starts": 292, "forms": 329, "paths": 286}, "r²SCAN": {"forms": 38, "paths": 19, "further_tops_looked_at": 14}}, "forms": [{"form": "A", "Mo": {"height_A": -0.36, "neighbours_A": {"O": [1.9, 2.08]}, "next_atom_beyond_those_A": 2.64, "Voronoi_volume_A3": 13.6, "from_the_nearest_Ir_site_A": 0.36, "Bader_charge_e": 1.62}, "emptiest_Ir_site_before_it_was_emptied": {"height_A": -0.98, "neighbours_A": {"O": [2.3, 2.79], "Ir": [2.63, 2.64, 2.66, 2.68, 2.72, 2.72, 2.72, 2.74, 2.76]}, "next_atom_beyond_those_A": 3.38, "Voronoi_volume_A3": 14.3}, "nearest_atom_to_that_site_now_A": 2.25, "Mo_to_that_A": 4.83, "host_atoms_well_off_their_sites": 1, "over_the_lowest_form_eV": {"r²SCAN": 0.0}}, {"form": "B", "Mo": {"height_A": -0.7, "neighbours_A": {"O": [2.03, 2.04]}, "next_atom_beyond_those_A": 2.66, "Voronoi_volume_A3": 13.3, "from_the_nearest_Ir_site_A": 0.04, "Bader_charge_e": 1.55}, "emptiest_Ir_site_before_it_was_emptied": {"height_A": -1.0, "neighbours_A": {"O": [2.06]}, "next_atom_beyond_those_A": 2.62, "Voronoi_volume_A3": 13.9}, "nearest_atom_to_that_site_now_A": 2.0, "Mo_to_that_A": 2.83, "over_the_lowest_form_eV": {"r²SCAN": 0.32}}, {"form": "C", "Mo": {"height_A": -0.77, "neighbours_A": {"O": [1.96, 2.13]}, "next_atom_beyond_those_A": 2.68, "Voronoi_volume_A3": 13.2, "from_the_nearest_Ir_site_A": 0.24, "Bader_charge_e": 1.55}, "emptiest_Ir_site_before_it_was_emptied": {"height_A": -0.67, "neighbours_A": {"O": [2.12, 2.17]}, "next_atom_beyond_those_A": 2.66, "Voronoi_volume_A3": 13.6}, "nearest_atom_to_that_site_now_A": 2.03, "Mo_to_that_A": 2.8, "over_the_lowest_form_eV": {"r²SCAN": 1.37}}], "lowest_form_over_the_lowest_state_of_Mo_here_eV": {"r²SCAN": 0.16, "PBEsol": 0.25, "RPBE": 0.0}, "main_hops": [{"hop": 1, "between_forms": ["C", "one that isn't listed"], "atoms_that_move_A": [["Ir", 2.49], ["O", 0.98], ["O", 0.91]], "Ir_at_the_top": {"height_A": -0.89, "neighbours_A": {"O": [1.96]}, "next_atom_beyond_those_A": 2.37, "Voronoi_volume_A3": 17.2, "Bader_charge_e": 0.22}, "top_over_the_lowest_form_eV": {"r²SCAN": 3.21}}, {"hop": 2, "between_forms": ["B", "C"], "atoms_that_move_A": [["Mo", 2.8]], "Mo_at_the_top": {"height_A": -0.46, "neighbours_A": {"O": [1.91, 2.06]}, "next_atom_beyond_those_A": 2.37, "Voronoi_volume_A3": 14.7, "Bader_charge_e": 1.68}, "top_over_its_two_ends_eV": {"r²SCAN": [2.91, 1.86]}, "top_over_the_lowest_form_eV": {"r²SCAN": 3.22}}, {"hop": 3, "between_forms": ["one that isn't listed", "one that isn't listed"], "atoms_that_move_A": [["Ir", 2.57]], "Ir_at_the_top": {"height_A": -0.99, "neighbours_A": {"O": [2.03], "Ir": [2.43, 2.46, 2.81, 2.86], "Mo": [2.61]}, "next_atom_beyond_those_A": 3.18, "Voronoi_volume_A3": 17.7, "Bader_charge_e": 0.17}, "top_over_the_lowest_form_eV": {"r²SCAN": 3.24}}], "lowest_route_along_[-101]": {"highest_hop": 3, "migration_barrier_eV": {"r²SCAN": 3.24, "PBEsol": 3.38, "RPBE": 3.09}}, "lowest_route_along_[1-21]": {"highest_hop": 3, "migration_barrier_eV": {"r²SCAN": 3.24, "PBEsol": 3.38, "RPBE": 3.09}}}, {"defect": "Mo as an interstitial, or on a site beside an interstitial Ir atom", "searched": {"PET-MAD": {"starts": 316, "forms": 128, "paths": 527}, "r²SCAN": {"forms": 23, "paths": 8, "further_tops_looked_at": 31}}, "forms": [{"form": "A", "Mo": {"height_A": 0.88, "neighbours_A": {"O": [1.88, 1.98, 2.25], "Ir": [2.3, 2.38]}, "next_atom_beyond_those_A": 2.8, "Voronoi_volume_A3": 11.9, "from_the_nearest_Ir_site_A": 2.17, "Bader_charge_e": 1.76}, "host_atoms_well_off_their_sites": 1, "over_the_lowest_form_eV": {"r²SCAN": 0.0}}, {"form": "B", "Mo": {"height_A": 1.22, "neighbours_A": {"O": [1.9, 1.91, 1.96, 2.28], "Ir": [2.31]}, "next_atom_beyond_those_A": 2.79, "Voronoi_volume_A3": 11.3, "from_the_nearest_Ir_site_A": 2.36, "Bader_charge_e": 1.99, "moment_muB": 0.37}, "host_atoms_well_off_their_sites": 2, "over_the_lowest_form_eV": {"r²SCAN": 0.03}}, {"form": "C", "Mo": {"height_A": 0.89, "neighbours_A": {"O": [1.87, 1.99, 2.29], "Ir": [2.3, 2.38]}, "next_atom_beyond_those_A": 2.82, "Voronoi_volume_A3": 12.3, "from_the_nearest_Ir_site_A": 2.18, "Bader_charge_e": 1.74}, "host_atoms_well_off_their_sites": 2, "over_the_lowest_form_eV": {"r²SCAN": 0.05}}, {"form": "D", "Mo": {"height_A": 0.98, "neighbours_A": {"O": [1.95, 2.13, 2.13, 2.14], "Ir": [2.31]}, "next_atom_beyond_those_A": 2.62, "Voronoi_volume_A3": 11.1, "from_the_nearest_Ir_site_A": 2.2, "Bader_charge_e": 1.78, "moment_muB": 0.58}, "host_atoms_well_off_their_sites": 1, "over_the_lowest_form_eV": {"r²SCAN": 1.47}}], "main_hops": [{"hop": 1, "between_forms": ["one that isn't listed", "one that isn't listed"], "atoms_that_move_A": [["Mo", 2.65], ["O", 1.0], ["O", 0.99]], "Mo_at_the_top": {"height_A": 0.73, "neighbours_A": {"O": [2.01, 2.02, 2.19, 2.46], "Ir": [2.29, 2.33]}, "next_atom_beyond_those_A": 2.74, "Voronoi_volume_A3": 11.3, "Bader_charge_e": 1.72}, "top_over_the_lowest_form_eV": {"r²SCAN": 1.8}}, {"hop": 2, "between_forms": ["D", "C"], "atoms_that_move_A": [["Mo", 2.51], ["O", 0.8]], "Mo_at_the_top": {"height_A": 0.82, "neighbours_A": {"O": [2.12, 2.17, 2.18, 2.21], "Ir": [2.28, 2.38]}, "next_atom_beyond_those_A": 2.82, "Voronoi_volume_A3": 11.1, "Bader_charge_e": 1.72}, "top_over_its_two_ends_eV": {"r²SCAN": [0.4, 1.82]}, "top_over_the_lowest_form_eV": {"r²SCAN": 1.87}}], "lowest_route_along_[-101]": {"hops_in_a_repeat": 11, "repeat_A": {"[-101]": 6.8, "[1-21]": 7.06}, "highest_hop": 2, "migration_barrier_eV": {"r²SCAN": 1.87, "PBEsol": 1.54, "RPBE": 1.83}}, "lowest_route_along_[1-21]": {"hops_in_a_repeat": 11, "repeat_A": {"[-101]": 6.8, "[1-21]": 7.06}, "highest_hop": 2, "migration_barrier_eV": {"r²SCAN": 1.87, "PBEsol": 1.54, "RPBE": 1.83}}}], "result": {"in the perfect crystal": {"carried_in_r²SCAN_by": "Mo in place of Ir, with one Ir vacancy", "activation_energy_eV": {"r²SCAN": 4.63, "PBEsol": 4.96, "RPBE": 4.38}}, "along [-101]": {"carried_in_r²SCAN_by": "Mo as an interstitial, or on a site beside an interstitial Ir atom", "activation_energy_eV": {"r²SCAN": 2.41, "PBEsol": 2.49, "RPBE": 2.67}}, "along [1-21]": {"carried_in_r²SCAN_by": "Mo as an interstitial, or on a site beside an interstitial Ir atom", "activation_energy_eV": {"r²SCAN": 2.41, "PBEsol": 2.49, "RPBE": 2.67}}, "segregation_energy_eV_negative_if_bound": {"r²SCAN": -1.23, "PBEsol": -1.2, "RPBE": -1.15}, "easiest_top_over_the_lowest_state_in_the_perfect_crystal_eV": {"r²SCAN": 1.18, "PBEsol": 1.29, "RPBE": 1.51}, "easiest_direction_less_the_perfect_crystal_eV": {"r²SCAN": -2.22, "PBEsol": -2.47, "RPBE": -1.71}, "agreement": "The methods agree on the sign. In r²SCAN, PBEsol and RPBE the activation energy is lower along the interface. They span 0.76 eV, or 31% of the largest.", "with_the_segregation_energy_counted": {"about": "That difference plus the segregation energy is the change in the activation energy of the flux of Mo, while it's dilute and in equilibrium with the perfect crystal. A strongly bound one soon fills its sites, and then gains less.", "easiest_direction_less_the_perfect_crystal_eV": {"r²SCAN": -3.45, "PBEsol": -3.67, "RPBE": -2.86}, "agreement": "The methods agree on the sign. In r²SCAN, PBEsol and RPBE that flux has a lower activation energy along the interface. They span 0.81 eV, or 22% of the largest."}, "log10_rates": {"about": "The common logarithm of (kT/h) exp(−E/kT), per second, with that activation energy as E. The prefactor is assumed, and entropies and correlation are left out, so it may be off by a few powers of ten.", "at_100_C": {"easiest direction": {"r²SCAN": -19.7, "PBEsol": -20.7, "RPBE": -23.2, "spread": 3.5}, "perfect crystal": {"r²SCAN": -49.6, "PBEsol": -54.1, "RPBE": -46.3, "spread": 7.8}}, "at_400_C": {"easiest direction": {"r²SCAN": -4.9, "PBEsol": -5.5, "RPBE": -6.8, "spread": 1.9}, "perfect crystal": {"r²SCAN": -21.5, "PBEsol": -24.0, "RPBE": -19.6, "spread": 4.4}}}}, "structures": {"of": "Mo as an interstitial, or on a site beside an interstitial Ir atom, at the interface, relaxed in r²SCAN", "cell_A": [[9.5154, 2.3545, 0.0], [-6.7967, 7.0634, 0.0], [0.8996, 0.0481, 23.8872]], "interface_at_z_A": 11.94, "symbols": "Si Si Si Si O O O O O O O O Ir Ir Ir Ir Ir Ir Ir Ir Ir Ir Ir Ir Ir O O O O O O O O Si Si Si Si O O O O O O O O Si Si Si Si O O O O O O O O Si Si Si Si O O O O O O O O Si Si Si Si O O O O O O O O Ir Ir Ir Ir Ir Ir Ir Ir Ir Ir Ir Ir Ir Ir Ir Ir Ir Ir Ir Ir Ir Ir Ir Ir Ir Ir Ir Ir Ir Ir Ir Ir Ir Ir Ir Ir Ir Ir Ir Ir Ir Ir Ir Ir Ir Ir Ir Ir Ir Ir Ir Ir Ir Ir Ir Ir Ir Ir Ir Ir Ir Ir Ir Ir Ir Mo", "lowest_form_A": [[6.92, 3.02, 21.11], [3.66, 5.94, 20.97], [1.98, 1.24, 21.06], [-1.11, 5.53, 21.12], [6.95, 1.86, 22.28], [3.87, 4.54, 21.79], [-5.1, 6.9, 21.82], [-1.07, 4.18, 21.99], [-1.36, 6.79, 22.16], [1.69, 2.42, 22.22], [2.85, 6.95, 21.95], [6.92, 4.42, 21.89], [-5.23, 6.78, 23.82], [-0.68, 2.0, 0.01], [-2.09, 4.31, 0.05], [-2.53, 6.75, 23.87], [1.99, 2.03, 0.01], [0.62, 4.4, 0.06], [-0.79, 6.67, 0.04], [4.71, 2.02, 0.02], [4.2, 4.46, 23.78], [2.86, 6.81, 23.87], [7.37, 2.01, 0.01], [6.94, 4.45, 23.86], [4.71, 6.74, 0.04], [-2.16, 7.52, 13.06], [1.84, 5.08, 12.97], [0.38, 0.15, 12.64], [6.4, 5.25, 13.73], [0.66, 7.47, 13.04], [3.66, 2.93, 13.17], [5.55, 7.7, 12.92], [-0.47, 2.66, 12.8], [0.91, 6.09, 13.84], [4.41, 1.69, 14.02], [5.7, 6.7, 14.15], [-0.07, 1.35, 13.69], [5.71, 2.63, 14.48], [1.7, 6.41, 15.23], [1.23, 1.73, 14.55], [-2.95, 5.06, 15.29], [-0.47, 5.34, 14.3], [3.66, 1.32, 15.38], [4.26, 6.16, 14.69], [8.29, 3.13, 14.66], [6.96, 2.9, 15.54], [3.13, 5.98, 15.83], [2.1, 1.24, 15.8], [-1.37, 5.16, 15.62], [6.97, 1.61, 16.47], [3.08, 4.44, 16.33], [-5.06, 6.79, 16.17], [-1.05, 3.78, 16.41], [-1.17, 6.4, 16.61], [1.84, 2.21, 17.05], [3.48, 6.92, 17.08], [6.66, 4.2, 16.44], [-0.51, 7.59, 17.46], [2.44, 3.61, 17.58], [3.94, 8.39, 17.5], [7.48, 5.26, 17.36], [-1.7, 8.2, 18.36], [1.23, 4.45, 18.24], [2.71, 9.24, 18.08], [6.4, 6.13, 18.17], [0.72, 7.04, 18.34], [3.6, 3.28, 18.64], [-4.42, 5.97, 18.63], [-1.1, 2.17, 18.42], [1.26, 5.78, 19.17], [4.43, 2.15, 19.42], [-3.54, 4.82, 19.34], [9.18, 3.33, 19.14], [5.64, 2.88, 20.18], [2.8, 5.92, 19.61], [1.0, 1.55, 19.83], [-2.22, 5.5, 19.96], [0.35, 5.66, 20.48], [3.48, 1.38, 20.48], [5.14, 6.47, 20.52], [8.24, 2.69, 20.27], [-4.82, 5.97, 2.13], [0.62, 1.24, 2.19], [-0.74, 3.6, 2.2], [-2.12, 5.93, 2.2], [3.33, 1.25, 2.13], [1.99, 3.6, 2.18], [0.61, 5.97, 2.12], [-0.75, 8.31, 2.22], [4.68, 3.61, 2.11], [3.32, 5.96, 2.14], [1.98, 8.32, 2.11], [7.42, 3.61, 2.12], [6.03, 5.94, 2.17], [-3.48, 5.18, 4.38], [-4.84, 7.51, 4.37], [0.61, 2.8, 4.39], [-0.76, 5.16, 4.38], [-2.12, 7.52, 4.4], [3.32, 2.8, 4.36], [1.97, 5.16, 4.37], [0.6, 7.51, 4.37], [6.04, 2.8, 4.38], [4.67, 5.16, 4.38], [3.32, 7.51, 4.38], [8.76, 2.81, 4.36], [-2.12, 2.8, 4.36], [-2.13, 4.38, 6.59], [-3.48, 6.73, 6.62], [1.96, 2.03, 6.61], [0.6, 4.38, 6.6], [-0.77, 6.73, 6.58], [4.66, 2.03, 6.6], [3.32, 4.38, 6.6], [1.93, 6.74, 6.57], [7.38, 2.03, 6.6], [6.02, 4.38, 6.58], [4.67, 6.74, 6.6], [-6.2, 6.73, 6.58], [-0.76, 2.03, 6.6], [-0.78, 3.6, 8.77], [-2.15, 5.96, 8.84], [3.29, 1.23, 8.88], [1.94, 3.59, 8.87], [0.57, 5.96, 8.81], [-0.79, 8.29, 8.84], [4.65, 3.58, 8.78], [3.24, 5.94, 8.77], [1.9, 8.29, 8.78], [7.38, 3.59, 8.79], [6.03, 5.94, 8.81], [-4.86, 5.94, 8.78], [0.59, 1.25, 8.76], [0.53, 2.83, 10.97], [-0.82, 5.16, 10.93], [-2.14, 7.52, 11.04], [3.26, 2.79, 11.03], [1.92, 5.16, 11.0], [0.57, 7.52, 11.04], [6.12, 2.8, 11.03], [4.61, 5.27, 10.96], [3.28, 7.48, 10.9], [8.75, 2.78, 10.9], [-2.11, 2.84, 10.98], [-3.53, 5.18, 10.99], [1.88, 0.48, 10.97], [5.24, 4.08, 12.83]], "top_of_the_easiest_route_A": [[6.92, 3.02, 21.11], [3.66, 5.94, 20.97], [1.98, 1.24, 21.06], [-1.11, 5.53, 21.12], [6.95, 1.86, 22.28], [3.87, 4.54, 21.79], [-5.1, 6.9, 21.82], [-1.07, 4.18, 21.99], [-1.36, 6.79, 22.16], [1.69, 2.42, 22.22], [2.85, 6.95, 21.95], [6.92, 4.42, 21.89], [-5.23, 6.78, 23.82], [-0.68, 2.0, 0.01], [-2.09, 4.31, 0.05], [-2.53, 6.75, 23.87], [1.99, 2.03, 0.01], [0.62, 4.4, 0.06], [-0.79, 6.67, 0.04], [4.71, 2.02, 0.02], [4.2, 4.46, 23.78], [2.86, 6.81, 23.87], [7.37, 2.01, 0.01], [6.94, 4.45, 23.86], [4.71, 6.74, 0.04], [-2.09, 7.22, 13.08], [1.88, 5.01, 13.06], [-0.45, 0.51, 12.85], [5.32, 5.27, 12.98], [0.67, 7.4, 13.04], [3.37, 2.51, 12.91], [4.0, 7.59, 13.11], [-1.37, 3.03, 13.2], [1.0, 6.07, 13.89], [4.24, 1.57, 13.87], [4.99, 6.58, 13.88], [-0.7, 1.67, 13.93], [5.45, 2.46, 14.48], [1.74, 6.42, 15.28], [0.73, 1.92, 14.65], [-3.05, 4.97, 14.55], [-0.5, 5.36, 14.47], [3.28, 1.15, 15.1], [4.4, 5.97, 15.23], [7.88, 3.33, 15.03], [6.52, 2.77, 15.66], [3.04, 5.91, 16.07], [1.78, 1.2, 15.66], [-1.71, 5.05, 15.58], [6.68, 1.37, 16.45], [2.81, 4.39, 16.52], [-5.34, 6.72, 16.07], [-1.6, 3.61, 16.25], [-1.64, 6.24, 16.64], [1.74, 2.04, 17.04], [3.31, 6.9, 17.3], [6.19, 3.93, 16.76], [-0.69, 7.32, 17.45], [2.33, 3.39, 17.69], [3.84, 8.39, 17.5], [7.16, 5.08, 17.4], [-1.66, 7.96, 18.55], [1.16, 4.12, 18.54], [2.64, 9.24, 18.13], [6.23, 6.07, 18.25], [0.59, 6.61, 18.1], [3.61, 3.06, 18.58], [-4.41, 6.02, 18.53], [-1.19, 2.15, 18.35], [1.22, 5.6, 19.19], [4.46, 2.03, 19.47], [-3.59, 4.86, 19.34], [9.16, 3.38, 19.14], [5.65, 2.86, 20.16], [2.76, 5.82, 19.63], [1.0, 1.56, 19.81], [-2.22, 5.47, 19.94], [0.34, 5.76, 20.51], [3.51, 1.34, 20.56], [5.08, 6.58, 20.54], [8.26, 2.75, 20.3], [-4.79, 5.96, 2.13], [0.66, 1.23, 2.18], [-0.71, 3.58, 2.19], [-2.08, 5.93, 2.21], [3.36, 1.25, 2.13], [2.04, 3.6, 2.17], [0.65, 5.97, 2.12], [-0.71, 8.3, 2.22], [4.72, 3.6, 2.12], [3.36, 5.95, 2.14], [2.02, 8.32, 2.1], [7.46, 3.6, 2.11], [6.08, 5.94, 2.16], [-3.4, 5.15, 4.38], [-4.76, 7.5, 4.36], [0.69, 2.8, 4.38], [-0.68, 5.15, 4.37], [-2.03, 7.51, 4.4], [3.4, 2.8, 4.36], [2.05, 5.16, 4.36], [0.69, 7.5, 4.36], [6.12, 2.8, 4.38], [4.76, 5.14, 4.37], [3.4, 7.49, 4.38], [8.84, 2.8, 4.36], [-2.05, 2.79, 4.35], [-2.01, 4.35, 6.59], [-3.38, 6.72, 6.6], [2.08, 2.01, 6.59], [0.72, 4.37, 6.59], [-0.64, 6.73, 6.6], [4.79, 2.01, 6.6], [3.44, 4.36, 6.62], [2.09, 6.73, 6.56], [7.5, 2.01, 6.59], [6.14, 4.36, 6.58], [4.78, 6.72, 6.6], [-6.1, 6.72, 6.56], [-0.65, 2.0, 6.58], [-0.62, 3.58, 8.74], [-1.98, 5.93, 8.75], [3.47, 1.23, 8.79], [2.12, 3.6, 8.81], [0.79, 5.97, 8.76], [-0.6, 8.26, 8.85], [4.82, 3.58, 8.83], [3.48, 5.92, 8.9], [2.11, 8.26, 8.86], [7.54, 3.58, 8.8], [6.18, 5.92, 8.79], [-4.73, 5.93, 8.76], [0.73, 1.21, 8.78], [0.79, 2.77, 10.89], [-0.45, 5.09, 10.93], [-1.96, 7.51, 10.99], [3.49, 2.76, 10.97], [2.12, 5.12, 11.06], [0.76, 7.5, 11.04], [6.21, 2.8, 10.93], [4.91, 5.14, 11.04], [3.56, 7.5, 11.09], [8.93, 2.81, 10.93], [-1.89, 2.77, 11.02], [-3.36, 5.14, 10.95], [2.13, 0.42, 10.9], [-1.82, 5.06, 12.76]]}, "notes_on_the_results": {"doubts": ["For Mo as an interstitial, or on a site beside an interstitial Ir atom, at the interface: at its highest point in either direction the two sides have sheared by 0.4 Å, which one defect couldn't do to a wide interface, so that barrier may depend on the cell's width.", "For Mo as an interstitial, or on a site beside an interstitial Ir atom, at the interface: the host can rebuild around it into a structure that is 0.21 eV lower in r²SCAN, at the relaxations' settings. That was set aside, so its forms here are only metastable, and a route through rebuilt ones might have a lower top."]}, "run_times": ["search for forms and paths on the learned potential PET-MAD, 41 runs (107 to 147 atoms): 2 to 2,307 s each on 8 vCPUs (AMD EPYC, AMD EPYC 9755, Intel Xeon).", "search for forms and paths on the learned potential PET-MAD, 3 runs (145 to 147 atoms): 41 to 8,705 s each on 16 vCPUs (AMD EPYC, Intel Xeon 6975P-C).", "force constants on the learned potential PET-MAD, from which DFT's optimiser starts, 32 runs (145 to 147 atoms): 48 to 280 s each on 8 vCPUs (AMD EPYC, AMD EPYC 9755, Intel Xeon).", "r²SCAN relaxations of forms, paths and saddles in the DFT code, 44 runs (145 to 147 atoms): 12 to 504 s each on one H100.", "r²SCAN single point, with a search for lower electronic states, in the DFT code, 18 runs (107 to 147 atoms): 45 to 77 s each on one H100.", "PBEsol stresses of the perfect crystal, for its lattice, in the DFT code (1 atoms): 5 s on 16 vCPUs (AMD EPYC).", "PBEsol single point, with a search for lower electronic states, in the DFT code, 11 runs (107 to 147 atoms): 24 to 34 s each on one H100.", "RPBE stresses of the perfect crystal, for its lattice, in the DFT code (1 atoms): 5 s on 16 vCPUs (AMD EPYC).", "RPBE single point, with a search for lower electronic states, in the DFT code, 11 runs (107 to 147 atoms): 25 to 101 s each on one H100.", "r²SCAN single point, with a search for lower electronic states, in the DFT code, 2 runs (108 to 146 atoms): 48 to 49 s each on one H200.", "PBEsol single point, with a search for lower electronic states, in the DFT code, 2 runs (108 to 146 atoms): 22 s each on one H200.", "RPBE single point, with a search for lower electronic states, in the DFT code, 2 runs (108 to 146 atoms): 22 to 29 s each on one H200.", "r²SCAN relaxations of forms, paths and saddles in the DFT code, 7 runs (107 to 108 atoms): 246 to 1,227 s each on 8 vCPUs (AMD EPYC, AMD EPYC 9755, Intel Xeon, Intel Xeon Platinum 8488C)."]}